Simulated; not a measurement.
{"material": "P2₁/c TaON(100) on R-3c IrF₃(01-12)", "family": "junctions of semiconductors and insulators", "design": {"substrate": "IrF3", "film": "TaON", "fit": 1}, "method": "One abrupt interface between two stoichiometric slabs in vacuum, at 0 K, with the film strained to the substrate. Indices are on the axes of each space group's standard setting. Each crystal was relaxed beforehand in r²SCAN+rVV10 in VASP. The learned potential PET-MAD ranked its faces and endings, and with D3 chose the arrangement, and but for magnetic metals and some other magnets set the film's thinning and inner displacements and each slab's far face, which DFT holds as they are. r²SCAN+rVV10 in our DFT code (PAW, 480 eV, dipole correction) relaxed up to 6 Å on each side of the interface, and the same atoms of each slab alone, for up to three pairs of endings. The values are those of the pair with the highest work of separation less the cost of its two cuts, which is the potential's less what the bare slabs gain in DFT. Band edges are those of the unstrained bulk crystals in HSE06, plus any spin–orbit shift from r²SCAN in VASP, lined up by the atoms' potentials in each slab's middle, and followed to the interface along any field there.", "check_against_measurements": {"summary": "The valence offsets were compared with published measurements on 103 pairs, whatever face was measured, and the conduction offsets on 40, many of them derived from measured gaps. They were 0.91 and 0.93 eV off (root mean square). Half of the valence offsets were within 0.38 eV, but 19 missed by over 1 eV, and the worst by 3.9 eV. Sorted afterwards, those with a face that is said to be made neutral by a partly filled plane, or with a warning of a field, did no better than predicting no change, and those with a gap of over 6 eV were about 1.2 eV off. The work and the dipole are unchecked. About a fifth of the library was added after this comparison: most of its magnets, ordered alloys and semimetals, every crystal of over 24 atoms, and those with Pr, Nd or a noble gas.", "properties": {"valence offset": {"bar": "missed, with a mean error in a change of 0.92 eV, against a bar of 0.35 and 1.76 for predicting no change", "least_change_taken_as_resolved": "0.95 eV"}, "conduction offset": {"bar": "missed, with a mean error in a change of 0.70 eV, against a bar of 0.35 and 1.42 for predicting no change", "least_change_taken_as_resolved": "0.95 eV"}}}, "known_limit": "Our DFT code often warns that a k-mesh, which is shifted off Γ, lacks the crystal's symmetry. For 107 bulk crystals with that warning, the HSE06 gaps were within 0.1 eV of VASP's. Its effect on the slabs is untested.", "warnings": ["Nothing tests how far the two crystals would react in time, or whether this interface could be grown. Other faces, endings or oxygen contents can give very different values."], "caution": "Some of these results are doubtful; see the notes after them.", "substrate": {"formula": "IrF3", "space_group": "R-3c", "lattice_lengths_A": [4.888, 4.888, 13.604], "face": "(01-12)", "cells_in_the_ending": 1, "outer_planes_before_relaxing": "F, F₂ at 1.2 Å, Ir₂ at 1.8 Å, F₂ at 2.4 Å (the cut goes through a plane of F₂, and leaves it partly filled, with F)", "on_the_relaxed_bare_face": "each element's outermost atom lies at a depth of 0.0 Å for F and 1.7 Å for Ir", "hse06_gap_eV": 3.23, "r2scan_rvv10_gap_without_spin_orbit_coupling_eV": 1.74, "spin_orbit_coupling_included": true, "bare_ionisation_energy_eV": 8.38, "bare_electron_affinity_eV": 5.15}, "film": {"formula": "TaON", "space_group": "P2_1/c", "lattice_lengths_A": [4.957, 5.031, 5.174], "face": "(100)", "cells_in_the_ending": 1, "outer_planes_before_relaxing": "O₂, Ta₂ at 1.1 Å, N₂ at 1.9 Å, N₂ at 2.4 Å", "on_the_relaxed_bare_face": "each element's outermost atom lies at a depth of 0.0 Å for O, 1.1 Å for Ta and 1.7 Å for N", "note": "The lattice lengths are the unstrained crystal's, and the bare levels the strained film's.", "hse06_gap_eV": 3.08, "r2scan_rvv10_gap_without_spin_orbit_coupling_eV": 2.31, "spin_orbit_coupling_included": true, "bare_ionisation_energy_eV": 7.82, "bare_electron_affinity_eV": 4.75}, "fit": "1 cell of TaON(100) on 1 of IrF₃(01-12), with [010] along [2-1-10], in 26.1 Å² and 96 atoms; the film is strained by +3.2% and −2.9% in the plane and +0.4% along its normal", "values": {"valence_offset_eV": -0.82, "conduction_offset_eV": -0.97, "work_of_separation_J_per_m2": 1.96, "shortest_distance_across_A": 2.01, "interface_dipole_eV": -1.37, "alignment": "staggered (type II), with the lower conduction edge in TaON and the higher valence edge in IrF₃"}, "standard_errors": {}, "definitions": {"valence_offset_eV": "The film's valence edge less the substrate's.", "conduction_offset_eV": "The film's conduction edge less the substrate's.", "work_of_separation_J_per_m2": "The energy to part the interface into two relaxed slabs, with the film still strained.", "shortest_distance_across_A": "The shortest distance between an atom of the substrate and one of the film.", "interface_dipole_eV": "How far joining raises the film's levels against the substrate's, from where a common vacuum level puts them."}, "search": ["the learned potential PET-MAD, with D3's dispersion, relaxed 32 placings, and has a work of separation of 1.96 J/m² for this one", "IrF₃ ends, before relaxing and in one cell of its face, in F, F₂ at 1.2 Å, Ir₂ at 1.8 Å, F₂ at 2.4 Å (the cut goes through a plane of F₂, and leaves it partly filled, with F)", "TaON ends, before relaxing and in one cell of its face, in O₂, Ta₂ at 1.1 Å, N₂ at 1.9 Å, N₂ at 2.4 Å"], "other_endings": [], "bonding": "shortest distance across 2.01 Å (Ta–F, the film's atom first); contacts within 1.17 times their covalent radii and 0.7 Å of both atoms' shortest: Ta–F 3.8 per nm² at 2.01 Å, O–Ir 3.8 per nm² at 2.06 Å", "structure": {"cell_A": [[4.888, 0.0, 0.0], [0.0, 5.341, 0.0], [0.0, 0.0, 56.0]], "symbols": "F F F Ir Ir F F F F F F Ir Ir F F F F F F Ir Ir F F F F F F Ir Ir F F F F F F Ir Ir F F F F F F Ir Ir F F F O O Ta Ta N N N N Ta Ta O O O O Ta Ta N N N N Ta Ta O O O O Ta Ta N N N N Ta Ta O O O O Ta Ta N N N N Ta Ta O O", "substrate_atoms": 48, "positions_from_the_learned_potential_A": [[3.96, 2.57, 7.5], [1.53, 3.2, 8.51], [0.71, 0.54, 8.49], [4.79, 2.25, 9.19], [2.34, 4.91, 9.18], [3.15, 1.31, 9.81], [4.02, 3.98, 9.82], [1.57, 4.66, 11.0], [0.83, 1.97, 11.0], [4.1, 0.01, 12.16], [3.24, 2.68, 12.16], [2.45, 4.41, 12.8], [4.89, 1.74, 12.8], [0.79, 3.47, 13.45], [1.65, 0.8, 13.45], [4.02, 1.52, 14.61], [3.31, 4.19, 14.61], [1.65, 2.24, 15.77], [0.79, 4.91, 15.77], [0.0, 1.3, 16.4], [2.44, 3.97, 16.4], [3.23, 0.36, 17.04], [4.1, 3.03, 17.04], [1.58, 3.75, 18.2], [0.87, 1.08, 18.2], [4.1, 4.48, 19.36], [3.23, 1.81, 19.36], [2.44, 3.54, 20.0], [0.0, 0.87, 20.0], [0.79, 2.6, 20.63], [1.65, 5.27, 20.63], [4.02, 0.65, 21.8], [3.31, 3.32, 21.8], [1.65, 1.37, 22.96], [0.79, 4.04, 22.96], [4.87, 0.42, 23.61], [2.45, 3.11, 23.59], [3.22, 4.83, 24.23], [4.09, 2.16, 24.26], [1.68, 2.99, 25.43], [0.7, 0.06, 25.45], [4.11, 3.45, 26.82], [3.21, 0.77, 26.63], [2.41, 2.51, 27.22], [4.88, 5.22, 27.37], [0.67, 1.69, 27.56], [1.68, 4.27, 27.98], [2.7, 1.72, 29.01], [2.29, 0.42, 48.5], [2.37, 3.09, 48.5], [1.46, 4.34, 47.36], [3.2, 1.67, 47.37], [4.78, 0.44, 46.78], [4.76, 3.11, 46.78], [2.36, 0.3, 46.0], [2.3, 2.97, 46.0], [0.84, 1.69, 45.4], [3.82, 4.36, 45.4], [0.2, 0.01, 44.25], [4.46, 2.68, 44.25], [1.99, 1.62, 43.63], [2.66, 4.29, 43.63], [1.33, 5.24, 42.51], [3.33, 2.57, 42.51], [4.76, 1.34, 41.78], [4.79, 4.01, 41.78], [2.34, 1.13, 41.2], [2.31, 3.8, 41.2], [0.89, 2.57, 40.47], [3.77, 5.24, 40.47], [0.19, 0.86, 39.32], [4.46, 3.53, 39.32], [2.02, 2.46, 38.75], [2.64, 5.13, 38.75], [1.33, 0.75, 37.6], [3.33, 3.42, 37.6], [4.76, 2.19, 36.87], [4.79, 4.86, 36.87], [2.34, 1.98, 36.29], [2.31, 4.65, 36.29], [0.89, 3.42, 35.56], [3.77, 0.75, 35.56], [0.21, 1.69, 34.42], [4.45, 4.38, 34.43], [2.01, 3.32, 33.84], [2.64, 0.65, 33.83], [1.35, 1.61, 32.68], [3.29, 4.3, 32.7], [4.74, 3.03, 32.07], [4.78, 0.36, 31.96], [2.34, 2.89, 31.37], [2.31, 0.19, 31.32], [0.8, 4.25, 30.72], [3.84, 1.66, 30.66], [0.09, 2.78, 29.63], [4.64, 0.01, 29.41]], "relaxed_positions_A": [[3.96, 2.57, 7.5], [1.53, 3.2, 8.51], [0.71, 0.54, 8.49], [4.79, 2.25, 9.19], [2.34, 4.91, 9.18], [3.15, 1.31, 9.81], [4.02, 3.98, 9.82], [1.57, 4.66, 11.0], [0.83, 1.97, 11.0], [4.1, 0.01, 12.16], [3.24, 2.68, 12.16], [2.45, 4.41, 12.8], [4.89, 1.74, 12.8], [0.79, 3.47, 13.45], [1.65, 0.8, 13.45], [4.02, 1.52, 14.61], [3.31, 4.19, 14.61], [1.65, 2.24, 15.77], [0.79, 4.91, 15.77], [0.0, 1.3, 16.4], [2.44, 3.97, 16.4], [3.23, 0.36, 17.04], [4.1, 3.03, 17.04], [1.58, 3.75, 18.2], [0.87, 1.08, 18.2], [4.1, 4.48, 19.36], [3.23, 1.81, 19.36], [2.44, 3.54, 20.0], [0.0, 0.87, 20.0], [0.79, 2.6, 20.63], [1.65, 5.27, 20.63], [4.02, 0.65, 21.8], [3.31, 3.32, 21.8], [1.65, 1.37, 22.96], [0.79, 4.04, 22.96], [4.88, 0.42, 23.61], [2.45, 3.11, 23.59], [3.23, 4.84, 24.24], [4.09, 2.16, 24.26], [1.66, 3.01, 25.42], [0.72, 0.09, 25.45], [4.1, 3.48, 26.77], [3.22, 0.79, 26.6], [2.41, 2.52, 27.2], [4.87, 5.24, 27.36], [0.67, 1.71, 27.55], [1.68, 4.28, 27.97], [2.69, 1.7, 28.99], [2.28, 0.42, 48.49], [2.37, 3.09, 48.48], [1.45, 4.34, 47.34], [3.19, 1.67, 47.35], [4.78, 0.44, 46.77], [4.76, 3.11, 46.76], [2.35, 0.3, 45.98], [2.29, 2.97, 45.98], [0.83, 1.7, 45.38], [3.81, 4.37, 45.38], [0.19, 0.01, 44.23], [4.45, 2.68, 44.23], [1.99, 1.63, 43.61], [2.66, 4.3, 43.61], [1.32, 5.24, 42.49], [3.32, 2.57, 42.5], [4.75, 1.34, 41.76], [4.78, 4.01, 41.76], [2.34, 1.13, 41.18], [2.31, 3.8, 41.18], [0.88, 2.57, 40.45], [3.76, 5.25, 40.45], [0.19, 0.86, 39.3], [4.46, 3.53, 39.3], [2.01, 2.46, 38.73], [2.63, 5.13, 38.73], [1.32, 0.75, 37.58], [3.32, 3.42, 37.59], [4.75, 2.19, 36.85], [4.78, 4.86, 36.85], [2.34, 1.98, 36.27], [2.31, 4.65, 36.28], [0.88, 3.42, 35.54], [3.76, 0.76, 35.54], [0.21, 1.68, 34.4], [4.44, 4.37, 34.41], [2.0, 3.32, 33.82], [2.63, 0.66, 33.81], [1.34, 1.61, 32.66], [3.29, 4.3, 32.68], [4.73, 3.02, 32.06], [4.78, 0.35, 31.95], [2.33, 2.9, 31.35], [2.3, 0.2, 31.31], [0.79, 4.27, 30.7], [3.83, 1.67, 30.65], [0.09, 2.77, 29.61], [4.64, 0.0, 29.4]], "largest_force_eV_per_A": 0.032}, "notes_on_the_results": {"warnings": ["Alone, the slab of IrF₃ has states deep in its gap, as a face that isn't fully reconstructed does. Its bare levels, the dipole and the work may therefore be far from a real surface's, and so may the line-up where the crystals hardly bond."]}, "run_times": ["structure search with the learned potential PET-MAD and D3 (96 atoms): 248 s on 16 vCPUs (AMD EPYC).", "r²SCAN+rVV10 potentials and edges of a bulk crystal in our DFT code, 2 runs (8 to 12 atoms): 5 to 6 s each on 16 vCPUs (AMD EPYC).", "HSE06 band edges of a bulk crystal in our DFT code, 2 runs (8 to 12 atoms): 8 to 9 s each on 16 vCPUs (AMD EPYC).", "r²SCAN+rVV10 relaxation of a slab in our DFT code, 3 runs (48 to 96 atoms): 75 to 311 s each on 16 vCPUs (AMD EPYC, Intel Xeon).", "r²SCAN+rVV10 single point of a slab in our DFT code, 3 runs (48 to 96 atoms): 18 to 136 s each on 16 vCPUs (AMD EPYC, Intel Xeon)."]}